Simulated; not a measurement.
{"formula": "BaRhAl9", "space_group": "P6_3/mmc", "property": "orbital make-up of the electronic states", "method": {"name": "r²SCAN, with Löwdin's projections of the states", "program": "our DFT code", "known_error": "In our tests on 61 crystals, our DFT code and VASP agreed within 0.05 eV on a centre and 1 point on a share nine times in ten, but another choice of orbitals often changes a share by 10 to 60% of itself, and typically moves a centre by 0.1 eV, or by 0.3 for an early metal's d and 0.7 for a metal's p."}, "notes": ["Our DFT code projects the states on free atoms' orbitals, made orthogonal by Löwdin's method, and our own script averages over energy, so counts and shares are approximate.", "A shell's centre is the mean energy of the middle 80% of its filled states, over all its element's atoms, and its marks are the means around their 10% and 90% points. Its count includes its share of the bonds, so a formally empty shell has one too.", "Energies are from the Fermi level, and states are counted down to −12 eV, or −17 for Ba 5p and Al 3p. A shell may have gaps between its marks, so its centre is a mean and needn't be a level. Weight in a distant band can pull a mark far out, and the centre too.", "Densities of states are of both spins, and are converged to about 5%, except beside narrow peaks and in dips. Those at the Fermi level are averaged over about 0.1 eV, so beside a steep edge they take in its tail.", "The rest of the states lies in shells that aren't named, such as most elements' outer s, or in no orbital, as between the atoms. Most metals' empty p shells aren't projected on, so their neighbours' counts and shares take in part of that weight.", "The empty d shell of Ba is projected on for the shares, and not for the counts.", "The d shell of Ba is wide enough to take in part of the neighbours' states, so its weight at the Fermi level can be too high.", "These states are calculated without spin–orbit coupling, which would split Ba 5p."], "values": {"filled_shells": {"Ba 5p": {"electrons_per_atom": 5.9, "centre_eV": -13.77, "lower_mark_eV": -13.9, "upper_mark_eV": -12.1}, "Rh 4d": {"electrons_per_atom": 8.5, "centre_eV": -3.75, "lower_mark_eV": -5.3, "upper_mark_eV": -2.0}, "Al 3p": {"electrons_per_atom": 2.2, "centre_eV": -3.65, "lower_mark_eV": -8.1, "upper_mark_eV": -0.8}}, "states_at_the_fermi_level_per_eV_per_atom": 0.38, "mean_states_per_eV_per_atom_in_ranges_from_the_fermi_level": {"−1.5 to 0 eV": 0.35, "−0.3 to 0 eV": 0.31, "0 to 0.3 eV": 0.31, "0 to 1.5 eV": 0.37}, "shares_at_the_fermi_level_percent": {"Al 3p": 60, "Ba 5d": 9, "Rh 4d": 5, "the rest": 25}, "states_at_the_fermi_level_per_eV_per_atom_of_its_element": {"Ba 5d": 0.37, "Rh 4d": 0.22, "Al 3p": 0.28}}, "structure": {"cell": {"a": 7.582, "c": 8.356}, "sites": [["Ba", "2b", 0, 0, 0.25], ["Rh", "2c", "1/3", "2/3", 0.25], ["Al", "6h", 0.5259, 0.0518, 0.25], ["Al", "12k", 0.2107, 0.4214, 0.0118]], "relaxed_in": "r²SCAN", "starting_structure": "a guess, made by putting other elements into another crystal's structure, and relaxing or resizing it with learned potentials"}, "ground_state": {"method": "r²SCAN", "program": "our DFT code", "energy_above_hull_meV_per_atom": 6, "magnetic_order": "none"}, "notes_on_the_results": {"notes": ["Within 1.5 eV of the Fermi level the density of states, per eV and atom and averaged over about 0.1 eV, is highest (0.59) at +1.10 eV. It stays above half of that from +0.48 to +1.33 eV. Within 1.5 eV of the Fermi level it is lowest (0.23) at the upper end of that range."]}, "run_times": {"this_property": ["Our DFT code, r²SCAN single point with density of states, 2 runs (22 atoms, 180 k-points, 800-point k-mesh for the density of states): 21 to 23 s each on 16 vCPUs (AMD EPYC).", "Of these, the runs added for the analysis of the shells (methods run: r²SCAN) used 6.1 vCPU-minutes.", "Of these, the runs added for the analysis of the Fermi level (methods run: r²SCAN) used 5.6 vCPU-minutes.", "A calculation may also rest on runs that weren't added for it."]}}